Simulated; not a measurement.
{"series": "Reactions of Ni(acac)2 in the gas: exchange at Ni–acac", "what_changes": "the other molecule", "about": "These values are gathered from the members' own records, and the series may have further members that aren't given here. A pair of members is compared in the methods that have both. The methods disagree on it if two put it in opposite orders, each by more than any stated margin, and it's otherwise too close to tell if one is within that margin. Signs are counted likewise. A percentage is null where the mean size is within the margin. Agreement between methods doesn't show that they're right.", "quantities": [{"quantity": "the reaction's enthalpy at 298 K, in kJ/mol", "methods_and_checks": ["Single points in def2-TZVPD in PySCF, on ωB97X-D3(BJ) structures (or in a few cases ωB97X-V's) that the learned potential OrbMol-v2 proposed, with harmonic thermal terms. Each is one reaction of free molecules in the gas, which was listed by rule, and the pair may react faster in another way. Against measurements on small molecules, ωB97M-V missed three of our five marks. Its reaction enthalpies are off by 7 kJ/mol on average (8%) in 27 cases with no transition metal, which passed, and by 20 (24%) in 14 with one, which missed. Its 16 rates of abstraction are off threefold on average, which passed. Its 12 other rates are off twentyfold, and their changes between like cases by 106%, which missed. The worst are its only two of transition metals: Ti(NMe2)4 with NH3 is ten million times too slow, for no known reason, and Fe(CO)4 with H2, which changes spin, 20,000 times too fast. Its 20 activation energies are off by 7 kJ/mol (42%), which missed. In that order CCSD(T), which lacks that Ti case, is off by 6%, 16%, elevenfold, eightfold and 21%. Four more cases have no calculated rate. Nearly all the rates are of silanes and germanes, and none is of Mo, W, Ru, Rh or Ir, nor of an exchange between centres, a silylation, an addition to an oxo or a transfer of O."], "members": [{"member": "Ni(acac)2 + (CH3)2NNH2 → Ni(CH3N(CH3)NH)(acac) + Hacac (acac is acetylacetonate, C5H7O2) (Ni(acac)2 as a triplet)", "note": "Its own record has doubts.", "ωB97M-V": 67.3, "PW6B95-D3(BJ)": 61.8, "PBE0-D3(BJ)": 64.0, "r²SCAN-D4": 32.5}, {"member": "Ni(acac)2 + (CH3)3CNH2 → Ni((CH3)3CNH)(acac) + Hacac (acac is acetylacetonate, C5H7O2) (Ni(acac)2 as a triplet) (Ni((CH3)3CNH)(acac) as a triplet)", "note": "Its own record has doubts.", "ωB97M-V": 119.2, "PW6B95-D3(BJ)": 113.9, "PBE0-D3(BJ)": 108.9, "r²SCAN-D4": 102.3}, {"member": "Ni(acac)2 + Al(C2H5)3 → Ni(C2H5)(acac) + Al(C2H5)2(acac) (acac is acetylacetonate, C5H7O2) (Ni(acac)2 as a triplet)", "note": "Its own record has doubts.", "ωB97M-V": -90.8, "PW6B95-D3(BJ)": -96.9, "PBE0-D3(BJ)": -84.1, "r²SCAN-D4": -121.1}, {"member": "Ni(acac)2 + Al(CH3)2Cl → Ni(acac)Cl + Al(acac)(CH3)2 (acac is acetylacetonate, C5H7O2) (Ni(acac)2 as a triplet) (Ni(acac)Cl as a triplet)", "note": "Its own record has doubts.", "ωB97M-V": -65.4, "PW6B95-D3(BJ)": -67.7, "PBE0-D3(BJ)": -64.6, "r²SCAN-D4": -65.1}, {"member": "Ni(acac)2 + Al(CH3)3 → Ni(acac)(CH3) + Al(acac)(CH3)2 (acac is acetylacetonate, C5H7O2) (Ni(acac)2 as a triplet) (Ni(acac)(CH3) as a triplet)", "note": "Its own record has doubts.", "ωB97M-V": -69.7, "PW6B95-D3(BJ)": -72.2, "PBE0-D3(BJ)": -69.1, "r²SCAN-D4": -71.5}, {"member": "Ni(acac)2 + AlCl3 → Ni(acac)Cl + Al(acac)Cl2 (acac is acetylacetonate, C5H7O2) (Ni(acac)2 as a triplet) (Ni(acac)Cl as a triplet)", "note": "Its own record has doubts.", "ωB97M-V": -108.7, "PW6B95-D3(BJ)": -111.0, "PBE0-D3(BJ)": -108.9, "r²SCAN-D4": -108.1}, {"member": "Ni(acac)2 + AlH(CH3)2 → NiH(acac) + Al(acac)(CH3)2 (acac is acetylacetonate, C5H7O2) (Ni(acac)2 as a triplet) (NiH(acac) as a triplet)", "note": "Its own record has doubts.", "ωB97M-V": -89.5, "PW6B95-D3(BJ)": -88.6, "PBE0-D3(BJ)": -86.9, "r²SCAN-D4": -90.0}, {"member": "Ni(acac)2 + AlH3 → NiH(acac) + AlH2(acac) (acac is acetylacetonate, C5H7O2) (Ni(acac)2 as a triplet) (NiH(acac) as a triplet)", "note": "Its own record has doubts.", "ωB97M-V": -88.5, "PW6B95-D3(BJ)": -89.5, "PBE0-D3(BJ)": -87.6, "r²SCAN-D4": -90.7}, {"member": "Ni(acac)2 + AlI3 → Ni(acac)I + Al(acac)I2 (acac is acetylacetonate, C5H7O2) (Ni(acac)2 as a triplet) (Ni(acac)I as a triplet)", "note": "Its own record has doubts.", "ωB97M-V": -129.5, "PW6B95-D3(BJ)": -127.0, "PBE0-D3(BJ)": -125.0, "r²SCAN-D4": -130.6}, {"member": "Ni(acac)2 + BCl3 → Ni(acac)Cl + BCl2OC(CH3)(CHC(CH3)(O)) (acac is acetylacetonate, C5H7O2) (Ni(acac)2 as a triplet) (Ni(acac)Cl as a triplet)", "note": "Its own record has doubts.", "ωB97M-V": -69.5, "PW6B95-D3(BJ)": -66.6, "PBE0-D3(BJ)": -68.1, "r²SCAN-D4": -61.4}, {"member": "Ni(acac)2 + BH3 → NiH(acac) + BH2OC(CH3)(CHC(CH3)(O)) (acac is acetylacetonate, C5H7O2) (Ni(acac)2 as a triplet) (NiH(acac) as a triplet)", "note": "Its own record has doubts.", "ωB97M-V": -7.0, "PW6B95-D3(BJ)": -11.1, "PBE0-D3(BJ)": -12.9, "r²SCAN-D4": -6.0}, {"member": "Ni(acac)2 + CH3CH(CH3)OH → Ni(CH3CH(CH3)O)(acac) + Hacac (acac is acetylacetonate, C5H7O2) (Ni(acac)2 as a triplet) (Ni(CH3CH(CH3)O)(acac) as a triplet)", "note": "Its own record has doubts.", "ωB97M-V": 103.1, "PW6B95-D3(BJ)": 98.9, "PBE0-D3(BJ)": 96.8, "r²SCAN-D4": 93.7}, {"member": "Ni(acac)2 + CH3OH → Ni(CH3O)(acac) + Hacac (acac is acetylacetonate, C5H7O2) (Ni(acac)2 as a triplet) (Ni(CH3O)(acac) as a triplet)", "note": "Its own record has doubts.", "ωB97M-V": 105.5, "PW6B95-D3(BJ)": 101.6, "PBE0-D3(BJ)": 99.0, "r²SCAN-D4": 94.6}, {"member": "Ni(acac)2 + H2O2 → Ni(acac)(OOH) + Hacac (acac is acetylacetonate, C5H7O2) (Ni(acac)2 as a triplet)", "note": "Its own record has doubts.", "ωB97M-V": 88.8, "PW6B95-D3(BJ)": 80.7, "PBE0-D3(BJ)": 87.9, "r²SCAN-D4": 62.7}, {"member": "Ni(acac)2 + HCOOH → Ni(HCOO)(acac) + Hacac (acac is acetylacetonate, C5H7O2) (Ni(acac)2 as a triplet) (Ni(HCOO)(acac) as a triplet)", "note": "Its own record has doubts.", "ωB97M-V": 30.6, "PW6B95-D3(BJ)": 29.9, "PBE0-D3(BJ)": 30.1, "r²SCAN-D4": 31.9}, {"member": "Ni(acac)2 + HCl → Ni(acac)Cl + Hacac (acac is acetylacetonate, C5H7O2) (Ni(acac)2 as a triplet) (Ni(acac)Cl as a triplet)", "note": "Its own record has doubts.", "ωB97M-V": 27.4, "PW6B95-D3(BJ)": 25.4, "PBE0-D3(BJ)": 20.8, "r²SCAN-D4": 27.4}, {"member": "Ni(acac)2 + HI → Ni(acac)I + Hacac (acac is acetylacetonate, C5H7O2) (Ni(acac)2 as a triplet) (Ni(acac)I as a triplet)", "note": "Its own record has doubts.", "ωB97M-V": 10.4, "PW6B95-D3(BJ)": 5.9, "PBE0-D3(BJ)": -0.3, "r²SCAN-D4": 5.9}, {"member": "Ni(acac)2 + HN(CH3)2 → Ni(N(CH3)2)(acac) + Hacac (acac is acetylacetonate, C5H7O2) (Ni(acac)2 as a triplet) (Ni(N(CH3)2)(acac) as a triplet)", "note": "Its own record has doubts.", "ωB97M-V": 116.8, "PW6B95-D3(BJ)": 109.3, "PBE0-D3(BJ)": 104.1, "r²SCAN-D4": 94.0}, {"member": "Ni(acac)2 + N2H4 → Ni(NH2NH)(acac) + Hacac (acac is acetylacetonate, C5H7O2) (Ni(acac)2 as a triplet)", "note": "Its own record has doubts.", "ωB97M-V": 76.8, "PW6B95-D3(BJ)": 70.2, "PBE0-D3(BJ)": 72.8, "r²SCAN-D4": 43.4}, {"member": "Ni(acac)2 + Si2H6 → Ni(SiH3)(acac) + SiH3OC(CH3)(CHC(CH3)(O)) (acac is acetylacetonate, C5H7O2) (Ni(acac)2 as a triplet) (Ni(SiH3)(acac) as a triplet)", "note": "Its own record has doubts.", "ωB97M-V": 102.3, "PW6B95-D3(BJ)": 105.1, "PBE0-D3(BJ)": 111.9, "r²SCAN-D4": 109.3}, {"member": "Ni(acac)2 + Si2H6 → NiH(acac) + CH3C(O)CHC(CH3)OSiH2SiH3 (acac is acetylacetonate, C5H7O2) (Ni(acac)2 as a triplet) (NiH(acac) as a triplet)", "note": "Its own record has doubts.", "ωB97M-V": 132.6, "PW6B95-D3(BJ)": 136.0, "PBE0-D3(BJ)": 140.6, "r²SCAN-D4": 146.3}, {"member": "Ni(acac)2 + SiCl4 → Ni(acac)Cl + SiCl3OC(CH3)(CHC(CH3)(O)) (acac is acetylacetonate, C5H7O2) (Ni(acac)2 as a triplet) (Ni(acac)Cl as a triplet)", "note": "Its own record has doubts.", "ωB97M-V": 46.1, "PW6B95-D3(BJ)": 44.2, "PBE0-D3(BJ)": 48.7, "r²SCAN-D4": 51.7}, {"member": "Ni(acac)2 + SiH(CH3)3 → NiH(acac) + Si(CH3)3(OC(CH3)(CHC(CH3)(O))) (acac is acetylacetonate, C5H7O2) (Ni(acac)2 as a triplet) (NiH(acac) as a triplet)", "note": "Its own record has doubts.", "ωB97M-V": 114.5, "PW6B95-D3(BJ)": 119.6, "PBE0-D3(BJ)": 121.0, "r²SCAN-D4": 126.3}, {"member": "Ni(acac)2 + SiH2Cl2 → Ni(SiHCl2)(acac) + Hacac (acac is acetylacetonate, C5H7O2) (Ni(acac)2 as a triplet)", "note": "Its own record has doubts.", "ωB97M-V": 136.5, "PW6B95-D3(BJ)": 126.0, "PBE0-D3(BJ)": 127.1, "r²SCAN-D4": 102.8}, {"member": "Ni(acac)2 + SiH2Cl2 → Ni(acac)Cl + SiH2ClOC(CH3)(CHC(CH3)(O)) (acac is acetylacetonate, C5H7O2) (Ni(acac)2 as a triplet) (Ni(acac)Cl as a triplet)", "note": "Its own record has doubts.", "ωB97M-V": 41.0, "PW6B95-D3(BJ)": 38.8, "PBE0-D3(BJ)": 43.1, "r²SCAN-D4": 46.7}, {"member": "Ni(acac)2 + SiH2Cl2 → NiH(acac) + SiHCl2OC(CH3)(CHC(CH3)(O)) (acac is acetylacetonate, C5H7O2) (Ni(acac)2 as a triplet) (NiH(acac) as a triplet)", "note": "Its own record has doubts.", "ωB97M-V": 92.0, "PW6B95-D3(BJ)": 95.3, "PBE0-D3(BJ)": 97.8, "r²SCAN-D4": 100.1}, {"member": "Ni(acac)2 + SiH2I2 → Ni(acac)I + SiH2IOC(CH3)(CHC(CH3)(O)) (acac is acetylacetonate, C5H7O2) (Ni(acac)2 as a triplet) (Ni(acac)I as a triplet)", "note": "Its own record has doubts.", "ωB97M-V": 7.4, "PW6B95-D3(BJ)": 7.1, "PBE0-D3(BJ)": 11.5, "r²SCAN-D4": 8.8}, {"member": "Ni(acac)2 + SiH3N(CH3)2 → Ni(N(CH3)2)(acac) + SiH3OC(CH3)(CHC(CH3)(O)) (acac is acetylacetonate, C5H7O2) (Ni(acac)2 as a triplet) (Ni(N(CH3)2)(acac) as a triplet)", "note": "Its own record has doubts.", "ωB97M-V": 121.3, "PW6B95-D3(BJ)": 112.5, "PBE0-D3(BJ)": 117.0, "r²SCAN-D4": 105.4}, {"member": "Ni(acac)2 + SiH4 → Ni(SiH3)(acac) + Hacac (acac is acetylacetonate, C5H7O2) (Ni(acac)2 as a triplet) (Ni(SiH3)(acac) as a triplet)", "note": "Its own record has doubts.", "ωB97M-V": 151.0, "PW6B95-D3(BJ)": 146.7, "PBE0-D3(BJ)": 134.9, "r²SCAN-D4": 141.1}, {"member": "Ni(acac)2 + SiHCl3 → Ni(SiCl3)(acac) + Hacac (acac is acetylacetonate, C5H7O2) (Ni(acac)2 as a triplet) (Ni(SiCl3)(acac) as a triplet)", "note": "Its own record has doubts.", "ωB97M-V": 129.2, "PW6B95-D3(BJ)": 123.3, "PBE0-D3(BJ)": 112.1, "r²SCAN-D4": 116.1}, {"member": "Ni(acac)2 + TiCl4 → Ni(acac)Cl + Ti(acac)Cl3 (acac is acetylacetonate, C5H7O2) (Ni(acac)2 as a triplet) (Ni(acac)Cl as a triplet)", "note": "Its own record has doubts.", "ωB97M-V": -1.1, "PW6B95-D3(BJ)": -2.4, "PBE0-D3(BJ)": -0.4, "r²SCAN-D4": 2.0}, {"member": "Ni(acac)2 + Zn(C2H5)2 → Ni(C2H5)(acac) + Zn(C2H5)(acac) (acac is acetylacetonate, C5H7O2) (Ni(acac)2 as a triplet)", "note": "Its own record has doubts.", "ωB97M-V": 30.2, "PW6B95-D3(BJ)": 24.9, "PBE0-D3(BJ)": 34.7, "r²SCAN-D4": 1.4}], "agreement": {"margin": 4.0, "all methods": {"on_each_member's_sign": {"agree": 29, "disagree": 0, "too_close_to_tell": 3}, "on_each_pair's_order": {"agree": 445, "disagree": 21, "too_close_to_tell": 30}}, "PW6B95-D3(BJ) against ωB97M-V": {"on_each_member's_sign": {"agree": 31, "disagree": 0, "too_close_to_tell": 1}, "on_each_pair's_order": {"agree": 472, "disagree": 2, "too_close_to_tell": 22}, "mean_difference": -2.69, "mean_absolute_difference_as_percent_of_the_mean_size": 5.0, "mean_absolute_difference_in_changes_between_members_as_percent_of_their_mean_size": 4.6}, "PBE0-D3(BJ) against ωB97M-V": {"on_each_member's_sign": {"agree": 30, "disagree": 0, "too_close_to_tell": 2}, "on_each_pair's_order": {"agree": 466, "disagree": 5, "too_close_to_tell": 25}, "mean_difference": -1.67, "mean_absolute_difference_as_percent_of_the_mean_size": 6.9, "mean_absolute_difference_in_changes_between_members_as_percent_of_their_mean_size": 8.2}, "r²SCAN-D4 against ωB97M-V": {"on_each_member's_sign": {"agree": 30, "disagree": 0, "too_close_to_tell": 2}, "on_each_pair's_order": {"agree": 449, "disagree": 18, "too_close_to_tell": 29}, "mean_difference": -7.14, "mean_absolute_difference_as_percent_of_the_mean_size": 14.2, "mean_absolute_difference_in_changes_between_members_as_percent_of_their_mean_size": 16.7}}}, {"quantity": "the enthalpy of the fastest path's highest saddle over the free reactants at 298 K, in kJ/mol", "methods_and_checks": ["Single points in def2-TZVPD in PySCF, on ωB97X-D3(BJ) structures (or in a few cases ωB97X-V's) that the learned potential OrbMol-v2 proposed, with harmonic thermal terms. Each is one reaction of free molecules in the gas, which was listed by rule, and the pair may react faster in another way. Against measurements on small molecules, ωB97M-V missed three of our five marks. Its reaction enthalpies are off by 7 kJ/mol on average (8%) in 27 cases with no transition metal, which passed, and by 20 (24%) in 14 with one, which missed. Its 16 rates of abstraction are off threefold on average, which passed. Its 12 other rates are off twentyfold, and their changes between like cases by 106%, which missed. The worst are its only two of transition metals: Ti(NMe2)4 with NH3 is ten million times too slow, for no known reason, and Fe(CO)4 with H2, which changes spin, 20,000 times too fast. Its 20 activation energies are off by 7 kJ/mol (42%), which missed. In that order CCSD(T), which lacks that Ti case, is off by 6%, 16%, elevenfold, eightfold and 21%. Four more cases have no calculated rate. Nearly all the rates are of silanes and germanes, and none is of Mo, W, Ru, Rh or Ir, nor of an exchange between centres, a silylation, an addition to an oxo or a transfer of O."], "members": [{"member": "Ni(acac)2 + Al(CH3)2Cl → Ni(acac)Cl + Al(acac)(CH3)2 (acac is acetylacetonate, C5H7O2) (Ni(acac)2 as a triplet) (Ni(acac)Cl as a triplet)", "note": "Its own record has doubts.", "ωB97M-V": -93.7, "PW6B95-D3(BJ)": -93.1, "PBE0-D3(BJ)": -80.7, "r²SCAN-D4": -87.2}, {"member": "Ni(acac)2 + Al(CH3)3 → Ni(acac)(CH3) + Al(acac)(CH3)2 (acac is acetylacetonate, C5H7O2) (Ni(acac)2 as a triplet) (Ni(acac)(CH3) as a triplet)", "note": "Its own record has doubts.", "ωB97M-V": -56.9, "PW6B95-D3(BJ)": -57.7, "PBE0-D3(BJ)": -44.3, "r²SCAN-D4": -56.5}, {"member": "Ni(acac)2 + AlH3 → NiH(acac) + AlH2(acac) (acac is acetylacetonate, C5H7O2) (Ni(acac)2 as a triplet) (NiH(acac) as a triplet)", "note": "Its own record has doubts.", "ωB97M-V": -146.9, "PW6B95-D3(BJ)": -152.6, "PBE0-D3(BJ)": -149.4, "r²SCAN-D4": -161.6}, {"member": "Ni(acac)2 + BH3 → NiH(acac) + BH2OC(CH3)(CHC(CH3)(O)) (acac is acetylacetonate, C5H7O2) (Ni(acac)2 as a triplet) (NiH(acac) as a triplet)", "note": "Its own record has doubts.", "ωB97M-V": 28.1, "PW6B95-D3(BJ)": 24.8, "PBE0-D3(BJ)": 24.4, "r²SCAN-D4": 22.9}, {"member": "Ni(acac)2 + HCl → Ni(acac)Cl + Hacac (acac is acetylacetonate, C5H7O2) (Ni(acac)2 as a triplet) (Ni(acac)Cl as a triplet)", "note": "Its own record has doubts.", "ωB97M-V": -17.4, "PW6B95-D3(BJ)": -12.0, "PBE0-D3(BJ)": -20.5, "r²SCAN-D4": -29.8}, {"member": "Ni(acac)2 + HI → Ni(acac)I + Hacac (acac is acetylacetonate, C5H7O2) (Ni(acac)2 as a triplet) (Ni(acac)I as a triplet)", "note": "Its own record has doubts.", "ωB97M-V": -11.7, "PW6B95-D3(BJ)": -9.5, "PBE0-D3(BJ)": -24.1, "r²SCAN-D4": -25.1}, {"member": "Ni(acac)2 + Si2H6 → Ni(SiH3)(acac) + SiH3OC(CH3)(CHC(CH3)(O)) (acac is acetylacetonate, C5H7O2) (Ni(acac)2 as a triplet) (Ni(SiH3)(acac) as a triplet)", "note": "Its own record has doubts.", "ωB97M-V": 80.3, "PW6B95-D3(BJ)": 80.0, "PBE0-D3(BJ)": 87.2, "r²SCAN-D4": 73.4}, {"member": "Ni(acac)2 + SiCl4 → Ni(acac)Cl + SiCl3OC(CH3)(CHC(CH3)(O)) (acac is acetylacetonate, C5H7O2) (Ni(acac)2 as a triplet) (Ni(acac)Cl as a triplet)", "note": "Its own record has doubts.", "ωB97M-V": 0.0, "PW6B95-D3(BJ)": 4.9, "PBE0-D3(BJ)": 7.3, "r²SCAN-D4": 3.3}, {"member": "Ni(acac)2 + SiH(CH3)3 → NiH(acac) + Si(CH3)3(OC(CH3)(CHC(CH3)(O))) (acac is acetylacetonate, C5H7O2) (Ni(acac)2 as a triplet) (NiH(acac) as a triplet)", "note": "Its own record has doubts.", "ωB97M-V": 65.4, "PW6B95-D3(BJ)": 70.9, "PBE0-D3(BJ)": 74.5, "r²SCAN-D4": 69.6}, {"member": "Ni(acac)2 + SiH2Cl2 → Ni(SiHCl2)(acac) + Hacac (acac is acetylacetonate, C5H7O2) (Ni(acac)2 as a triplet)", "note": "Its own record has doubts.", "ωB97M-V": 123.9, "PW6B95-D3(BJ)": 121.7, "PBE0-D3(BJ)": 108.1, "r²SCAN-D4": 94.1}, {"member": "Ni(acac)2 + SiH2I2 → Ni(acac)I + SiH2IOC(CH3)(CHC(CH3)(O)) (acac is acetylacetonate, C5H7O2) (Ni(acac)2 as a triplet) (Ni(acac)I as a triplet)", "note": "Its own record has doubts.", "ωB97M-V": 3.1, "PW6B95-D3(BJ)": -1.9, "PBE0-D3(BJ)": 8.3, "r²SCAN-D4": 9.2}, {"member": "Ni(acac)2 + SiH3N(CH3)2 → Ni(N(CH3)2)(acac) + SiH3OC(CH3)(CHC(CH3)(O)) (acac is acetylacetonate, C5H7O2) (Ni(acac)2 as a triplet) (Ni(N(CH3)2)(acac) as a triplet)", "note": "Its own record has doubts.", "ωB97M-V": 38.5, "PW6B95-D3(BJ)": 42.7, "PBE0-D3(BJ)": 47.0, "r²SCAN-D4": 45.5}, {"member": "Ni(acac)2 + SiH4 → Ni(SiH3)(acac) + Hacac (acac is acetylacetonate, C5H7O2) (Ni(acac)2 as a triplet) (Ni(SiH3)(acac) as a triplet)", "note": "Its own record has doubts.", "ωB97M-V": 140.9, "PW6B95-D3(BJ)": 139.9, "PBE0-D3(BJ)": 124.5, "r²SCAN-D4": 111.7}], "agreement": {"margin": 4.0, "all methods": {"on_each_member's_sign": {"agree": 11, "disagree": 0, "too_close_to_tell": 2}, "on_each_pair's_order": {"agree": 75, "disagree": 1, "too_close_to_tell": 2}}, "PW6B95-D3(BJ) against ωB97M-V": {"on_each_member's_sign": {"agree": 11, "disagree": 0, "too_close_to_tell": 2}, "on_each_pair's_order": {"agree": 76, "disagree": 0, "too_close_to_tell": 2}, "mean_difference": 0.346, "mean_absolute_difference_as_percent_of_the_mean_size": 5.1, "mean_absolute_difference_in_changes_between_members_as_percent_of_their_mean_size": 4.8}, "PBE0-D3(BJ) against ωB97M-V": {"on_each_member's_sign": {"agree": 11, "disagree": 0, "too_close_to_tell": 2}, "on_each_pair's_order": {"agree": 76, "disagree": 0, "too_close_to_tell": 2}, "mean_difference": 0.669, "mean_absolute_difference_as_percent_of_the_mean_size": 14.4, "mean_absolute_difference_in_changes_between_members_as_percent_of_their_mean_size": 12.6}, "r²SCAN-D4 against ωB97M-V": {"on_each_member's_sign": {"agree": 11, "disagree": 0, "too_close_to_tell": 2}, "on_each_pair's_order": {"agree": 76, "disagree": 0, "too_close_to_tell": 2}, "mean_difference": -6.47, "mean_absolute_difference_as_percent_of_the_mean_size": 17.2, "mean_absolute_difference_in_changes_between_members_as_percent_of_their_mean_size": 15.3}}}]}